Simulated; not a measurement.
{"series": "Clusters of 6 atoms on Ir(111)", "what_changes": "the metal", "about": "These values are gathered from the members' own records, and the series may have further members that aren't given here. A pair of members is compared in the methods that have both. The methods disagree on it if two put it in opposite orders, each by more than any stated margin, and it's otherwise too close to tell if one is within that margin. Signs are counted likewise. A percentage is null where the mean size is within the margin. Agreement between methods doesn't show that they're right.", "quantities": [{"quantity": "heaped less flat, for the whole cluster (positive if flat is lower), in eV", "methods_and_checks": ["Slab DFT in our DFT code, on the lowest flat and heaped clusters that a search with learned potentials and DFT found. Each semilocal method relaxed those, and any hybrid's or VASP's values are single points. A positive binding is a gain. One that breaks or much stretches a bond of the slab counts as reacted, and is used only where no other was found, or where most clusters react. A cluster is heaped if an atom sits on top of others, or stands over 1.2 Å above one and clearly further from the slab, so an upright one counts. Any other is called flat, and can be tilted, puckered or even three-dimensional. Either may be a saddle. This method missed our own marks against measurements. In r²SCAN+rVV10, dimers' binding on metals had a median error of 47% (0.09 eV; always guessing the measured median gives 34%), too strong in 6 of 14, with the right sign in 10 of 11 changes over 0.1 eV. Lone atoms' binding, nearly all on metals, had a median error of 26% (0.53 eV; always guessing the measured median gives 15%), too strong in 21 of 26, with the right sign in 48 of 62 changes over 0.1 eV. Whether the flat cluster of six is the lower gave the observed wetting in 50 of 59 pairs, and wrongly said 'wets' in 9 and 'does not wet' in 0, while guessing that metals alone are wetted gets 50. No nitride, silica or passivated face was among these. The search can miss a form's lowest cluster, and the slab, its mesh or a sheet's cell can be too small. A search of twice the effort from another seed, on 25 random pairs whose surface mostly stays intact, ended over 0.1 eV lower for 8 of 129 structures and as much higher for 1 (by at most 1.2 eV, or 11% of that one's binding against free atoms). It found 6 forms that the first hadn't, and missed 3. With a denser mesh (and a metal one layer thicker) or a wider sheet, the binding per atom of 12 clusters of four against free atoms moved by at most 0.09 eV (2%). Heaped less flat moved by at most 0.11 eV (10% of its mean size), but for one case whose new search missed the lowest heap, by 2.0 eV."], "members": [{"member": "Ag", "r²SCAN+rVV10": 0.57, "RPBE": 0.35, "PBEsol": 0.56}, {"member": "Al", "note": "Its own record lists doubts.", "r²SCAN+rVV10": 2.03, "RPBE": 1.61, "PBEsol": 1.89}, {"member": "Au", "note": "Its own record lists doubts.", "r²SCAN+rVV10": 0.31, "RPBE": 0.15, "PBEsol": 0.33}, {"member": "Co", "note": "Its own record lists doubts.", "r²SCAN+rVV10": 0.85, "RPBE": 0.68}, {"member": "Cu", "r²SCAN+rVV10": 0.86, "RPBE": 0.57, "PBEsol": 0.8}, {"member": "Fe", "note": "Its own record lists doubts.", "r²SCAN+rVV10": 1.03, "RPBE": 0.91}, {"member": "In", "note": "Its own record lists doubts.", "r²SCAN+rVV10": 1.13, "RPBE": 0.69, "PBEsol": 1.04}, {"member": "Ir", "note": "Its own record lists doubts.", "r²SCAN+rVV10": 1.01, "RPBE": 0.91, "PBEsol": 1.07}, {"member": "Mg", "r²SCAN+rVV10": 1.37, "RPBE": 1.05, "PBEsol": 1.26}, {"member": "Mn", "r²SCAN+rVV10": 1.56, "RPBE": 1.17, "PBEsol": 1.34}, {"member": "Mo", "note": "Its own record lists doubts.", "r²SCAN+rVV10": 0.83, "RPBE": 0.55, "PBEsol": 0.82}, {"member": "Nb", "note": "Its own record lists doubts.", "r²SCAN+rVV10": 1.42, "RPBE": 0.99, "PBEsol": 1.09}, {"member": "Ni", "note": "Its own record lists doubts.", "r²SCAN+rVV10": 1.03, "RPBE": 0.8}, {"member": "Pd", "note": "Its own record lists doubts.", "r²SCAN+rVV10": 1.19, "RPBE": 1.01, "PBEsol": 1.23}, {"member": "Pt", "note": "Its own record lists doubts.", "r²SCAN+rVV10": 1.11, "RPBE": 0.95, "PBEsol": 1.11}, {"member": "Re", "r²SCAN+rVV10": 0.86, "RPBE": 0.63, "PBEsol": 0.87}, {"member": "Rh", "note": "Its own record lists doubts.", "r²SCAN+rVV10": 1.26, "RPBE": 1.11, "PBEsol": 1.29}, {"member": "Ru", "note": "Its own record lists doubts.", "r²SCAN+rVV10": 1.01, "RPBE": 0.97, "PBEsol": 1.21}, {"member": "Sb", "note": "Its own record lists doubts.", "r²SCAN+rVV10": 3.32, "RPBE": 2.72, "PBEsol": 2.95}, {"member": "Sn", "note": "Its own record lists doubts.", "r²SCAN+rVV10": 2.07, "RPBE": 1.75, "PBEsol": 1.96}, {"member": "Ta", "note": "Its own record lists doubts.", "r²SCAN+rVV10": 0.77, "RPBE": 0.66, "PBEsol": 0.71}, {"member": "Ti", "note": "Its own record lists doubts.", "r²SCAN+rVV10": 2.19, "RPBE": 1.94, "PBEsol": 2.27}, {"member": "W", "note": "Its own record lists doubts.", "r²SCAN+rVV10": 0.82, "RPBE": 0.55, "PBEsol": 0.82}, {"member": "Zn", "note": "Its own record lists doubts.", "r²SCAN+rVV10": 0.91, "RPBE": 0.63, "PBEsol": 0.87}], "agreement": {"margin": 0.05, "RPBE against r²SCAN+rVV10": {"on_each_member's_sign": {"agree": 24, "disagree": 0}, "on_each_pair's_order": {"agree": 232, "disagree": 8, "too_close_to_tell": 36}, "mean_difference": -0.257, "mean_absolute_difference_as_percent_of_the_mean_size": 20.9, "mean_absolute_difference_in_changes_between_members_as_percent_of_their_mean_size": 22.8}, "PBEsol against r²SCAN+rVV10": {"on_each_member's_sign": {"agree": 21, "disagree": 0}, "on_each_pair's_order": {"agree": 180, "disagree": 5, "too_close_to_tell": 25}, "mean_difference": -0.0529, "mean_absolute_difference_as_percent_of_the_mean_size": 7.5, "mean_absolute_difference_in_changes_between_members_as_percent_of_their_mean_size": 20.3}}}, {"quantity": "binding per atom, against lone adatoms, in eV", "methods_and_checks": ["Slab DFT in our DFT code, on the lowest flat and heaped clusters that a search with learned potentials and DFT found. Each semilocal method relaxed those, and any hybrid's or VASP's values are single points. A positive binding is a gain. One that breaks or much stretches a bond of the slab counts as reacted, and is used only where no other was found, or where most clusters react. A cluster is heaped if an atom sits on top of others, or stands over 1.2 Å above one and clearly further from the slab, so an upright one counts. Any other is called flat, and can be tilted, puckered or even three-dimensional. Either may be a saddle. This method missed our own marks against measurements. In r²SCAN+rVV10, dimers' binding on metals had a median error of 47% (0.09 eV; always guessing the measured median gives 34%), too strong in 6 of 14, with the right sign in 10 of 11 changes over 0.1 eV. Lone atoms' binding, nearly all on metals, had a median error of 26% (0.53 eV; always guessing the measured median gives 15%), too strong in 21 of 26, with the right sign in 48 of 62 changes over 0.1 eV. Whether the flat cluster of six is the lower gave the observed wetting in 50 of 59 pairs, and wrongly said 'wets' in 9 and 'does not wet' in 0, while guessing that metals alone are wetted gets 50. No nitride, silica or passivated face was among these. The search can miss a form's lowest cluster, and the slab, its mesh or a sheet's cell can be too small. A search of twice the effort from another seed, on 25 random pairs whose surface mostly stays intact, ended over 0.1 eV lower for 8 of 129 structures and as much higher for 1 (by at most 1.2 eV, or 11% of that one's binding against free atoms). It found 6 forms that the first hadn't, and missed 3. With a denser mesh (and a metal one layer thicker) or a wider sheet, the binding per atom of 12 clusters of four against free atoms moved by at most 0.09 eV (2%). Heaped less flat moved by at most 0.11 eV (10% of its mean size), but for one case whose new search missed the lowest heap, by 2.0 eV."], "members": [{"member": "Ag", "r²SCAN+rVV10": 0.18, "RPBE": 0.04, "PBEsol": 0.18}, {"member": "Al", "note": "Its own record lists doubts.", "r²SCAN+rVV10": 0.23, "RPBE": 0.23, "PBEsol": 0.23}, {"member": "Au", "note": "Its own record lists doubts.", "r²SCAN+rVV10": 0.26, "RPBE": 0.09, "PBEsol": 0.27}, {"member": "Bi", "note": "Its own record lists doubts.", "r²SCAN+rVV10": -0.24, "RPBE": -0.28, "PBEsol": -0.23}, {"member": "Co", "note": "Its own record lists doubts.", "r²SCAN+rVV10": 0.37, "RPBE": 0.43}, {"member": "Cu", "r²SCAN+rVV10": 0.31, "RPBE": 0.21, "PBEsol": 0.3}, {"member": "Fe", "note": "Its own record lists doubts.", "r²SCAN+rVV10": 0.14, "RPBE": 0.17}, {"member": "In", "note": "Its own record lists doubts.", "r²SCAN+rVV10": 0.1, "RPBE": -0.02, "PBEsol": 0.1}, {"member": "Ir", "note": "Its own record lists doubts.", "r²SCAN+rVV10": 1.04, "RPBE": 0.87, "PBEsol": 1.09}, {"member": "Mg", "r²SCAN+rVV10": -0.15, "RPBE": -0.09, "PBEsol": -0.16}, {"member": "Mn", "r²SCAN+rVV10": 0.06, "RPBE": 0.09, "PBEsol": 0.16}, {"member": "Mo", "note": "Its own record lists doubts.", "r²SCAN+rVV10": 0.33, "RPBE": 0.28, "PBEsol": 0.42}, {"member": "Nb", "note": "Its own record lists doubts.", "r²SCAN+rVV10": -0.33, "RPBE": -0.32, "PBEsol": -0.26}, {"member": "Ni", "note": "Its own record lists doubts.", "r²SCAN+rVV10": 0.37, "RPBE": 0.29}, {"member": "Pd", "note": "Its own record lists doubts.", "r²SCAN+rVV10": 0.31, "RPBE": 0.18, "PBEsol": 0.35}, {"member": "Pt", "note": "Its own record lists doubts.", "r²SCAN+rVV10": 0.53, "RPBE": 0.37, "PBEsol": 0.6}, {"member": "Re", "r²SCAN+rVV10": 1.1, "RPBE": 0.95, "PBEsol": 1.13}, {"member": "Rh", "note": "Its own record lists doubts.", "r²SCAN+rVV10": 0.69, "RPBE": 0.52, "PBEsol": 0.71}, {"member": "Ru", "note": "Its own record lists doubts.", "r²SCAN+rVV10": 0.67, "RPBE": 0.72, "PBEsol": 0.95}, {"member": "Sb", "note": "Its own record lists doubts.", "r²SCAN+rVV10": -0.26, "RPBE": -0.27, "PBEsol": -0.23}, {"member": "Sn", "note": "Its own record lists doubts.", "r²SCAN+rVV10": 0.03, "RPBE": -0.03, "PBEsol": 0.04}, {"member": "Ta", "note": "Its own record lists doubts.", "r²SCAN+rVV10": -0.27, "RPBE": -0.27, "PBEsol": -0.22}, {"member": "Ti", "note": "Its own record lists doubts.", "r²SCAN+rVV10": -0.54, "RPBE": -0.5, "PBEsol": -0.52}, {"member": "W", "note": "Its own record lists doubts.", "r²SCAN+rVV10": 0.39, "RPBE": 0.32, "PBEsol": 0.45}, {"member": "Zn", "note": "Its own record lists doubts.", "r²SCAN+rVV10": 0.2, "RPBE": 0.11, "PBEsol": 0.18}], "agreement": {"margin": 0.04, "RPBE against r²SCAN+rVV10": {"on_each_member's_sign": {"agree": 22, "disagree": 0, "too_close_to_tell": 3}, "on_each_pair's_order": {"agree": 267, "disagree": 5, "too_close_to_tell": 28}, "mean_difference": -0.0572, "mean_absolute_difference_as_percent_of_the_mean_size": 21.9, "mean_absolute_difference_in_changes_between_members_as_percent_of_their_mean_size": 20.7}, "PBEsol against r²SCAN+rVV10": {"on_each_member's_sign": {"agree": 21, "disagree": 0, "too_close_to_tell": 1}, "on_each_pair's_order": {"agree": 211, "disagree": 0, "too_close_to_tell": 20}, "mean_difference": 0.0409, "mean_absolute_difference_as_percent_of_the_mean_size": 11.9, "mean_absolute_difference_in_changes_between_members_as_percent_of_their_mean_size": 12.0}}}, {"quantity": "energy per atom over the bulk metal, in eV", "methods_and_checks": ["Slab DFT in our DFT code, on the lowest flat and heaped clusters that a search with learned potentials and DFT found. Each semilocal method relaxed those, and any hybrid's or VASP's values are single points. A positive binding is a gain. One that breaks or much stretches a bond of the slab counts as reacted, and is used only where no other was found, or where most clusters react. A cluster is heaped if an atom sits on top of others, or stands over 1.2 Å above one and clearly further from the slab, so an upright one counts. Any other is called flat, and can be tilted, puckered or even three-dimensional. Either may be a saddle. This method missed our own marks against measurements. In r²SCAN+rVV10, dimers' binding on metals had a median error of 47% (0.09 eV; always guessing the measured median gives 34%), too strong in 6 of 14, with the right sign in 10 of 11 changes over 0.1 eV. Lone atoms' binding, nearly all on metals, had a median error of 26% (0.53 eV; always guessing the measured median gives 15%), too strong in 21 of 26, with the right sign in 48 of 62 changes over 0.1 eV. Whether the flat cluster of six is the lower gave the observed wetting in 50 of 59 pairs, and wrongly said 'wets' in 9 and 'does not wet' in 0, while guessing that metals alone are wetted gets 50. No nitride, silica or passivated face was among these. The search can miss a form's lowest cluster, and the slab, its mesh or a sheet's cell can be too small. A search of twice the effort from another seed, on 25 random pairs whose surface mostly stays intact, ended over 0.1 eV lower for 8 of 129 structures and as much higher for 1 (by at most 1.2 eV, or 11% of that one's binding against free atoms). It found 6 forms that the first hadn't, and missed 3. With a denser mesh (and a metal one layer thicker) or a wider sheet, the binding per atom of 12 clusters of four against free atoms moved by at most 0.09 eV (2%). Heaped less flat moved by at most 0.11 eV (10% of its mean size), but for one case whose new search missed the lowest heap, by 2.0 eV."], "members": [{"member": "Ag", "r²SCAN+rVV10": 0.03, "RPBE": -0.07, "PBEsol": 0.04}, {"member": "Al", "note": "Its own record lists doubts.", "r²SCAN+rVV10": -1.26, "RPBE": -1.01, "PBEsol": -1.13}, {"member": "Au", "note": "Its own record lists doubts.", "r²SCAN+rVV10": 0.11, "RPBE": -0.04, "PBEsol": 0.1}, {"member": "Co", "note": "Its own record lists doubts.", "r²SCAN+rVV10": 0.45, "RPBE": 0.5}, {"member": "Cu", "r²SCAN+rVV10": 0.17, "RPBE": 0.08, "PBEsol": 0.19}, {"member": "Fe", "note": "Its own record lists doubts.", "r²SCAN+rVV10": 0.23, "RPBE": 0.31}, {"member": "Ir", "note": "Its own record lists doubts.", "r²SCAN+rVV10": 1.12, "RPBE": 0.94, "PBEsol": 1.15}, {"member": "Mg", "r²SCAN+rVV10": -1.02, "RPBE": -0.76, "PBEsol": -0.94}, {"member": "Mo", "note": "Its own record lists doubts.", "r²SCAN+rVV10": 0.82, "RPBE": 0.78, "PBEsol": 0.86}, {"member": "Nb", "note": "Its own record lists doubts.", "r²SCAN+rVV10": 0.0, "RPBE": 0.13, "PBEsol": 0.18}, {"member": "Ni", "note": "Its own record lists doubts.", "r²SCAN+rVV10": 0.41, "RPBE": 0.33}, {"member": "Pd", "note": "Its own record lists doubts.", "r²SCAN+rVV10": 0.12, "RPBE": -0.03, "PBEsol": 0.13}, {"member": "Pt", "note": "Its own record lists doubts.", "r²SCAN+rVV10": 0.41, "RPBE": 0.23, "PBEsol": 0.42}, {"member": "Re", "r²SCAN+rVV10": 1.31, "RPBE": 1.21, "PBEsol": 1.34}, {"member": "Rh", "note": "Its own record lists doubts.", "r²SCAN+rVV10": 0.61, "RPBE": 0.49, "PBEsol": 0.69}, {"member": "Ru", "note": "Its own record lists doubts.", "r²SCAN+rVV10": 1.05, "RPBE": 0.96, "PBEsol": 1.15}, {"member": "Ta", "note": "Its own record lists doubts.", "r²SCAN+rVV10": 0.24, "RPBE": 0.3, "PBEsol": 0.34}, {"member": "Ti", "note": "Its own record lists doubts.", "r²SCAN+rVV10": -1.02, "RPBE": -0.78, "PBEsol": -0.84}, {"member": "W", "note": "Its own record lists doubts.", "r²SCAN+rVV10": 1.3, "RPBE": 1.2, "PBEsol": 1.28}, {"member": "Zn", "note": "Its own record lists doubts.", "r²SCAN+rVV10": -0.59, "RPBE": -0.54, "PBEsol": -0.54}], "agreement": {"margin": 0.04, "RPBE against r²SCAN+rVV10": {"on_each_member's_sign": {"agree": 16, "disagree": 0, "too_close_to_tell": 4}, "on_each_pair's_order": {"agree": 171, "disagree": 5, "too_close_to_tell": 14}, "mean_difference": -0.013, "mean_absolute_difference_as_percent_of_the_mean_size": 20.4, "mean_absolute_difference_in_changes_between_members_as_percent_of_their_mean_size": 19.2}, "PBEsol against r²SCAN+rVV10": {"on_each_member's_sign": {"agree": 15, "disagree": 0, "too_close_to_tell": 2}, "on_each_pair's_order": {"agree": 128, "disagree": 2, "too_close_to_tell": 6}, "mean_difference": 0.06, "mean_absolute_difference_as_percent_of_the_mean_size": 9.7, "mean_absolute_difference_in_changes_between_members_as_percent_of_their_mean_size": 7.5}}}]}